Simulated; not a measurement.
{"series": "Local modes of Si on a site of As paired with another defect, in zinc-blende GaAs", "what_changes": "the partner, with the pair's charge", "about": "These values are gathered from the members' own records, and the series may have further members that aren't given here. A pair of members is compared in the methods that have both. The methods disagree on it if two put it in opposite orders, each by more than any stated margin, and it's otherwise too close to tell if one is within that margin. Signs are counted likewise. A percentage is null where the mean size is within the margin. Agreement between methods doesn't show that they're right.", "quantities": [{"quantity": "the harmonic wavenumber of the highest local vibrational mode of the defect's light atoms and their neighbours, in cm⁻¹", "methods_and_checks": ["Plane-wave PAW DFT in VASP, by finite displacements, in cells of 64 to 224 sites. Each method relaxes the defect itself, on one fixed lattice. A mode counts as local only outside the host's phonon bands, so a defect with none may still vibrate faster than one whose mode lies in a gap between them. Another method's value is for the mode that is highest in r²SCAN, though it may not be that method's own highest. It's r²SCAN's value times their ratio, which may be from a smaller cell or fewer k-points. A small v is a vacancy. For modes of heavier atoms, r²SCAN passed a check against 45 measured lines in semiconductors, with none in an oxide. It found no mode for one. Its harmonic values of the rest were 2.0% off on average and 9% at worst, and its changes between defects in one host were 8% off, with the right sign in 269 of the 270 that were over 3%. HSE06 was about 2% off, and PBEsol and RPBE 3 to 4% too low."], "members": [{"member": "Si_As–v_As(+2)", "note": "In r²SCAN it lies 48% above the host's phonon bands. The light atom with the largest share is Si (79%), which is nearest to Ga at 2.33 Å and Ga at 2.36 Å.", "r²SCAN": 422.0, "HSE06": 425.0, "PBEsol": 410.0, "RPBE": 422.0}, {"member": "Si_As–v_As(0)", "note": "In r²SCAN it lies 44% above the host's phonon bands. The light atom with the largest share is Si (79%), which is nearest to Ga at 2.34 Å and Ga at 2.37 Å.", "r²SCAN": 411.0, "HSE06": 414.0, "PBEsol": 398.0, "RPBE": 395.0}, {"member": "Si_As–v_Ga(-2)", "note": "In r²SCAN it lies 32% above the host's phonon bands. The light atom with the largest share is Si (78%), which is nearest to Ga at 2.40 Å and Ga at 2.40 Å. A small gap between its levels may soften it.", "r²SCAN": 376.0, "HSE06": 377.0, "PBEsol": 353.0, "RPBE": 345.0}, {"member": "Si_As–Li_i(0)", "note": "In r²SCAN it lies 58% above the host's phonon bands. The light atom with the largest share is Si (58%), which is nearest to Ga at 2.37 Å and Ga at 2.41 Å.", "r²SCAN": 451.0, "HSE06": 447.0, "PBEsol": 435.0, "RPBE": 445.0}, {"member": "O_As–Si_As(0)", "note": "In r²SCAN it lies 46% above the host's phonon bands. The light atom with the largest share is Si (78%), which is nearest to Ga at 2.34 Å and Ga at 2.37 Å.", "r²SCAN": 415.0, "HSE06": 418.0, "PBEsol": 403.0, "RPBE": 411.0}, {"member": "Si_As–Si_Ga(0)", "note": "In r²SCAN it lies 59% above the host's phonon bands. The light atom with the largest share is Si (52%), which is nearest to Si at 2.35 Å and As at 2.41 Å.", "r²SCAN": 454.0, "HSE06": 462.0, "PBEsol": 443.0, "RPBE": 461.0}, {"member": "S_As–Si_As(0)", "note": "In r²SCAN it lies 40% above the host's phonon bands. The light atom with the largest share is Si (79%), which is nearest to Ga at 2.37 Å and Ga at 2.37 Å.", "r²SCAN": 400.0, "HSE06": 402.0, "PBEsol": 387.0, "RPBE": 400.0}, {"member": "Ga_As–Si_As(-1)", "note": "In r²SCAN it lies 37% above the host's phonon bands. The light atom with the largest share is Si (79%), which is nearest to Ga at 2.38 Å and Ga at 2.38 Å. Its form may be metastable in r²SCAN. A small gap between its levels may soften it.", "r²SCAN": 390.0, "HSE06": 399.0, "PBEsol": 378.0, "RPBE": 391.0}, {"member": "Se_As–Si_As(0)", "note": "In r²SCAN it lies 41% above the host's phonon bands. The light atom with the largest share is Si (79%), which is nearest to Ga at 2.36 Å and Ga at 2.37 Å.", "r²SCAN": 402.0, "HSE06": 406.0, "PBEsol": 392.0, "RPBE": 403.0}, {"member": "Si_As–Sn_Ga(0)", "note": "In r²SCAN it lies 39% above the host's phonon bands. The light atom with the largest share is Si (79%), which is nearest to Ga at 2.37 Å and Ga at 2.37 Å.", "r²SCAN": 398.0, "HSE06": 398.0, "PBEsol": 386.0, "RPBE": 397.0}, {"member": "Si_As–Te_As(0)", "note": "In r²SCAN it lies 42% above the host's phonon bands. The light atom with the largest share is Si (79%), which is nearest to Ga at 2.36 Å and Ga at 2.37 Å.", "r²SCAN": 406.0, "HSE06": 409.0, "PBEsol": 395.0, "RPBE": 408.0}], "agreement": {"margin": 10.0, "all methods": {"on_each_member's_sign": {"agree": 11, "disagree": 0}, "on_each_pair's_order": {"agree": 35, "disagree": 0, "too_close_to_tell": 20}}, "HSE06 against r²SCAN": {"on_each_member's_sign": {"agree": 11, "disagree": 0}, "on_each_pair's_order": {"agree": 39, "disagree": 0, "too_close_to_tell": 16}, "mean_difference": 2.91, "mean_absolute_difference_as_percent_of_the_mean_size": 0.9, "mean_absolute_difference_in_changes_between_members_as_percent_of_their_mean_size": 14.5}, "PBEsol against r²SCAN": {"on_each_member's_sign": {"agree": 11, "disagree": 0}, "on_each_pair's_order": {"agree": 41, "disagree": 0, "too_close_to_tell": 14}, "mean_difference": -13.2, "mean_absolute_difference_as_percent_of_the_mean_size": 3.2, "mean_absolute_difference_in_changes_between_members_as_percent_of_their_mean_size": 12.5}, "RPBE against r²SCAN": {"on_each_member's_sign": {"agree": 11, "disagree": 0}, "on_each_pair's_order": {"agree": 37, "disagree": 0, "too_close_to_tell": 18}, "mean_difference": -4.27, "mean_absolute_difference_as_percent_of_the_mean_size": 1.5, "mean_absolute_difference_in_changes_between_members_as_percent_of_their_mean_size": 39.5}}}]}